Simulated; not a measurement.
{"formula": "RbHf2Cl9", "space_group": "P2/c", "property": "orbital make-up of the electronic states", "method": {"name": "r²SCAN+rVV10, with Löwdin's projections of the states", "program": "our DFT code", "known_error": "In our tests on 61 crystals, our DFT code and VASP agreed within 0.05 eV on a centre and 1 point on a share nine times in ten, but another choice of orbitals often changes a share by 10 to 60% of itself, and typically moves a centre by 0.1 eV, or by 0.3 for an early metal's d and 0.7 for a metal's p."}, "notes": ["Our DFT code projects the states on free atoms' orbitals, made orthogonal by Löwdin's method, and our own script averages over energy, so counts and shares are approximate.", "A shell's centre is the mean energy of the middle 80% of its filled states, over all its element's atoms, and its marks are the means around their 10% and 90% points. Its count includes its share of the bonds, so a formally empty shell has one too.", "Energies are from the valence-band top, and states are counted down to −17 eV. A shell may have gaps between its marks, so its centre is a mean and needn't be a level. Weight in a distant band can pull a mark far out, and the centre too.", "The shares of the highest filled and the lowest empty state are means over any states that are degenerate with them. Those within 0.3 eV can differ, since a flatter band nearby can outweigh that state.", "The rest of the states lies in shells that aren't named, such as most elements' outer s, or in no orbital, as between the atoms. Most metals' empty p shells aren't projected on, so their neighbours' counts and shares take in part of that weight.", "These states are calculated without spin–orbit coupling, which would split Hf 5d and Rb 4p.", "The remaining notes are on the crystal's structure and ground state.", "The gap of a halide in r²SCAN+rVV10 is typically 25 to 35% too narrow, by our tests."], "structure": {"cell": {"a": 9.353, "b": 6.236, "c": 12.209, "beta": 112.25}, "sites": [["Rb", "2e", 0, 0.0959, 0.25], ["Hf", "4g", 0.3215, 0.2469, 0.6293], ["Cl", "2f", 0.5, 0.4542, 0.25], ["Cl", "4g", 0.1056, 0.3986, 0.6559], ["Cl", "4g", 0.2008, 0.0842, 0.0548], ["Cl", "4g", 0.2917, 0.4026, 0.448], ["Cl", "4g", 0.4124, 0.0912, 0.843]], "relaxed_in": "r²SCAN+rVV10", "starting_structure": "a guess, made by putting other elements into another crystal's structure, and relaxing or resizing it with learned potentials"}, "values": {"filled_shells": {"Rb 4p": {"electrons_per_atom": 6.0, "centre_eV": -8.55, "lower_mark_eV": -8.6, "upper_mark_eV": -8.5}, "Hf 5d": {"electrons_per_atom": 2.4, "centre_eV": null, "lower_mark_eV": null, "upper_mark_eV": -1.2}, "Cl 3p": {"electrons_per_atom": 5.4, "centre_eV": -1.44, "lower_mark_eV": -3.0, "upper_mark_eV": -0.3}}, "shares_within_0.3_eV_of_the_valence_band_top_percent": {"Cl 3p": 99, "Hf 5d": 1, "the rest": 1}, "shares_within_0.3_eV_of_the_conduction_band_bottom_percent": {"Hf 5d": 70, "Cl 3p": 24, "the rest": 6}, "shares_of_the_highest_filled_state_percent": {"Cl 3p": 100}, "shares_of_the_lowest_empty_state_percent": {"Hf 5d": 71, "Cl 3p": 22, "the rest": 7}}, "ground_state": {"method": "r²SCAN+rVV10", "program": "our DFT code", "energy_above_hull_meV_per_atom": 0, "magnetic_order": "none"}, "notes_on_the_results": {"notes": ["Part of Hf 5d lies far down, among the s bands, which pull its lower mark down to −13.6 eV, and can pull its centre too, which comes out at −3.45 eV, so neither is given as a value.", "The highest energy at which Rb 4p holds most of the states is −8.49 eV, and the next band begins 4.75 eV above that."]}, "run_times": {"this_property": ["Our DFT code, r²SCAN+rVV10 single point with density of states (24 atoms, 36 k-points, 315-point k-mesh for the density of states): 3.1 min on 16 vCPUs (Intel Xeon)."]}}